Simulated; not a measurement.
{"reaction": "WH(O)2Cl + H2 → WH2(O)2 + HCl", "what": "Hydrogenolysis in the gas: one H of H2 takes the place of Cl on W, and that leaves with the other.", "about": "One reaction of two uncharged molecules in the gas. The first is a precursor for atomic layer or chemical vapour deposition, a fragment of one or the product of its earlier exchanges, and the other a co-reactant, etchant, by-product or radical that it may meet. Such reactions run where doses overlap, and are only analogues of those on a surface. The reaction was listed by rule, so the same pair may react faster in another way, and its molecules may never have been made. Each is taken as a monomer, though some, such as BH3 and many of Al's, dimerise. Formulas show which atoms are joined, and no multiple bonds.", "method": {"program": "PySCF 2.15.1, in Gaussian basis sets with density fitting. Elements beyond Kr have scalar-relativistic core potentials, and lighter ones no relativity.", "search": "The learned potential OrbMol-v2 searched each molecule's shapes, conformers and spins. It sought the path from random guesses with the bonds half made, and by drawing the free molecules together, and followed each saddle down on both sides. Isomers of one complex are taken to interconvert freely.", "structures": "The lowest few forms of each molecule and the lowest path's saddles were relaxed in ωB97X-D3(BJ), in def2-TZVP with def2-SVP on C and H. So were that path's intermediates, and the reactants' complex and the deepest one where the potential binds them by over 34 kJ/mol, in one whole spin. That functional also gave the harmonic vibrations (by finite differences), the dipoles, the Mayer bond orders and the Hirshfeld charges, whose free atoms are spherical, spin-restricted Hartree–Fock ones.", "energies": "Single points on those structures in def2-TZVPD, with no counterpoise correction. ωB97M-V is the main method, and each molecule has the spin that is lowest in it. Open shells are unrestricted, and so is a singlet saddle, pair's complex or molecule with a partly filled d shell, where ωB97X-D3(BJ) finds that lower. Those states were tested for stability only in that functional, from which the others start. The d⁰ molecules of Cr, Ru and Os were tested too, unless a doubt says otherwise, but are taken as open shells only where all four functionals prefer that by 8 kJ/mol or more, since exact exchange favours it. Other singlet molecules are restricted and untested. r²SCAN has no exact exchange, and usually puts barriers too low. Spin–orbit coupling is left out, but for the levels of free O, OH and halogen atoms, which are from separate first-order PBE0 runs in our DFT code.", "CCSD(T)": "On restricted Hartree–Fock orbitals with a frozen core, in def2-TZVPP, plus MP2's change on going to def2-QZVPP. It isn't extrapolated to a complete basis. Transition metals' outer s and p shells, and the d shells of Ga to Br and In to I, are correlated in these valence bases with no counterpoise correction, which overbinds their saddles and complexes (by up to 26 kJ/mol, or 39%, in a few tests in MP2).", "thermal_terms": "Ideal gases at 1 bar, of rigid rotors with unscaled harmonic vibrations, each in one conformer. The entropy of modes under about 100 cm⁻¹ is damped by Grimme's formula. All the methods share these terms.", "rates": "Transition-state theory from the free reactants over each saddle, with Eckart's tunnelling. That is in series with their meeting, as hard spheres 5 Å across, and with the products' parting, by detailed balance with such a meeting (or for a single product, with its falling apart at kT/h). They're forward rates, in the limit of high pressure, with any complex in a steady state. An error of 10 kJ/mol changes one eightfold at 300 °C. The shared entropies' error can be tenfold too, and isn't in the spread."}, "known_errors": ["Against measurements on small molecules, ωB97M-V missed three of our five marks. Its reaction enthalpies are off by 7 kJ/mol on average (8%) in 27 cases with no transition metal, which passed, and by 20 (24%) in 14 with one, which missed. Its 16 rates of abstraction are off threefold on average, which passed. Its 12 other rates are off twentyfold, and their changes between like cases by 106%, which missed. The worst are its only two of transition metals: Ti(NMe2)4 with NH3 is ten million times too slow, for no known reason, and Fe(CO)4 with H2, which changes spin, 20,000 times too fast. Its 20 activation energies are off by 7 kJ/mol (42%), which missed. In that order CCSD(T), which lacks that Ti case, is off by 6%, 16%, elevenfold, eightfold and 21%. Four more cases have no calculated rate. Nearly all the rates are of silanes and germanes, and none is of Mo, W, Ru, Rh or Ir, nor of an exchange between centres, a silylation, an addition to an oxo or a transfer of O.", "In 47 random cases with a rate, most of them small, a separate search from other random starts gave one over ten times higher in 1 (2%), by 300,000 times, and over ten times lower in 2.", "DFT refines only the potential's lowest saddle for a stage, unless that fails. "], "molecules": {"WH(O)2Cl": {"spin": "singlet", "reacting_bonds": ["W–Cl 2.26 Å, order 1.08"], "charges_e": ["W +0.77"], "dipole_D": 2.14, "symmetry_number": 1}, "H2": {"spin": "singlet", "reacting_bonds": ["H–H 0.76 Å, order 1.00"], "dipole_D": 0.0, "symmetry_number": 2}, "WH2(O)2": {"spin": "singlet", "reacting_bonds": ["W–H 1.73 Å, order 0.97"], "charges_e": ["W +0.78"], "dipole_D": 2.79, "symmetry_number": 2}, "HCl": {"spin": "singlet", "reacting_bonds": ["H–Cl 1.28 Å, order 0.99"], "dipole_D": 1.26, "symmetry_number": 1}}, "reaction_enthalpy_at_298_K_kJ_mol": {"ωB97M-V": 136.7, "PW6B95-D3(BJ)": 144.7, "PBE0-D3(BJ)": 140.8, "r²SCAN-D4": 152.0, "CCSD(T)": 141.7, "range": "15.3 kJ/mol, 11% of their mean size", "signs": "agree"}, "of_which_zero_point_kJ_mol": 6.1, "reaction_entropy_at_298_K_J_mol_K": 17.0, "ωB97M-V_reaction_free_energy_at_1_bar_kJ_mol": {"100 °C": 130.4, "200 °C": 129.0, "300 °C": 127.9, "400 °C": 126.9}, "paths": [{"whole_spin": "singlet", "tries": 64, "path": "The lowest found. A lower one may exist.", "stages": [{"saddle_between": "the reactants' complex and the products' complex, by descents in DFT", "imaginary_mode_cm-1": "492i", "enthalpy_over_the_free_reactants_at_298_K_kJ_mol": {"ωB97M-V": 133.2, "PW6B95-D3(BJ)": 134.4, "PBE0-D3(BJ)": 120.6, "r²SCAN-D4": 125.8, "CCSD(T)": 134.4, "range": "13.8 kJ/mol, 11% of their mean size", "signs": "agree"}, "of_which_zero_point_kJ_mol": 8.7, "entropy_at_298_K_J_mol_K": -118.3, "parting": ["W–Cl 2.66 Å, order 0.47", "H–H 1.18 Å, order 0.24"], "forming": ["W–H 1.81 Å, order 0.66", "H–Cl 1.43 Å, order 0.61"], "other_bonds_between_the_two": ["W–H 2.14 Å, order 0.15"], "charge_on_the_first_reactants_atoms_e": -0.05, "structure_Å": "W 0.00 0.00 0.00; Cl -2.36 -0.71 -1.00; H -1.02 -0.39 1.32; O 1.30 -1.05 0.26; O 0.45 1.58 0.39; H -1.21 -0.30 -1.74; H -0.09 0.06 -1.81"}], "lowest_complexes_found": [{"what": "the products' complex", "enthalpy_over_the_free_reactants_at_298_K_kJ_mol": {"ωB97M-V": 110.1, "PW6B95-D3(BJ)": 117.1, "PBE0-D3(BJ)": 109.7, "r²SCAN-D4": 121.3, "range": "11.6 kJ/mol, 10% of their mean size", "signs": "agree"}, "entropy_at_298_K_J_mol_K": -104.6, "parting": ["W–Cl 2.70 Å, order 0.35", "H–H 2.46 Å, order 0.00"], "forming": ["W–H 1.73 Å, order 0.95", "H–Cl 1.29 Å, order 0.94"], "charge_on_the_first_reactants_atoms_e": -0.06}]}], "rates": {"°C": [100, 200, 300, 400], "log10_rate_constant_cm3_per_molecule_and_s": {"ωB97M-V": [-31.3, -27.3, -24.7, -22.8], "PW6B95-D3(BJ)": [-31.4, -27.4, -24.7, -22.8], "PBE0-D3(BJ)": [-29.5, -25.9, -23.5, -21.8], "r²SCAN-D4": [-30.4, -26.5, -23.9, -22.2], "CCSD(T)": [-31.5, -27.4, -24.7, -22.8], "range": [2.0, 1.5, 1.2, 1.0]}, "ωB97M-V_log10_chance_per_collision": [-22.5, -18.5, -15.9, -14.1], "ωB97M-V_limited_at_300_°C_by": "a saddle", "ωB97M-V_tunnelling_factor_at_the_highest_saddle": [0.87, 0.88, 0.89, 0.9]}, "run_times": ["search over shapes, conformers and spins, with the learned potential OrbMol-v2, 4 runs (2 to 5 atoms): 10 to 21 s each on 4 vCPUs (AMD EPYC, Intel Xeon).", "ωB97X-D3(BJ) relaxations and vibrations, and single points in four functionals, in PySCF (5 atoms): 89 s on 8 vCPUs (Intel Xeon).", "ωB97X-D3(BJ) relaxations and vibrations, and single points in four functionals, in PySCF, 3 runs (2 to 5 atoms): 8 to 74 s each on 4 vCPUs (AMD EPYC).", "search for a reaction's path, with the learned potential OrbMol-v2 (7 atoms): 184 s on 16 vCPUs (AMD EPYC).", "ωB97X-D3(BJ) single points along a path, and a saddle search from its top, in PySCF (7 atoms): 732 s on 8 vCPUs (AMD EPYC).", "ωB97X-D3(BJ) relaxation of a complex, its vibrations, and single points in four functionals, in PySCF (7 atoms): 163 s on 8 vCPUs (AMD EPYC).", "CCSD(T) in a triple-zeta basis, and MP2 in that and a quadruple-zeta one, in PySCF, 2 runs (5 to 7 atoms): 80 to 289 s each on 8 vCPUs (AMD EPYC).", "CCSD(T) in a triple-zeta basis, and MP2 in that and a quadruple-zeta one, in PySCF, 3 runs (2 to 5 atoms): 4 to 81 s each on 4 vCPUs (AMD EPYC)."]}